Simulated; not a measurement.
{"series": "Wet etching by HO₂⁻, keeping its O–O bond, with 3 further water molecules: Si–SiH₃, with H or OH on the centre", "what_changes": "the number of OH groups on the centre", "about": "These values are gathered from the members' own records, and the series may have further members that aren't given here. A pair of members is compared in the methods that have both. The methods disagree on it if two put it in opposite orders, each by more than any stated margin, and it's otherwise too close to tell if one is within that margin. Signs are counted likewise. A percentage is null where the mean size is within the margin. Agreement between methods doesn't show that they're right.", "quantities": [{"quantity": "the free-energy barrier at 25 °C, in kJ/mol, as the largest rise from the separate reactants, their complex or an intermediate", "methods_and_checks": ["Each cluster is a free molecule, whose name gives the bond that breaks after a dash, or as atoms 1 and 2 of its SMILES, and one step's rate isn't a film's etch rate. The functionals' values are def2-TZVPD single points by PySCF 2.15.1, in SMD water unless another continuum is named, on B3LYP-D4's structures, which a learned potential proposed, and with B3LYP-D4's vibrations. Any CCSD(T) is Psi4 1.11's DLPNO, with MP2's correction to the basis limit and ωB97M-V's solvation. The separate reactants are the cluster alone, and the etchant with its waters, each at 1 mol/L but for water, which is pure. Every method's barrier is along the path whose top is the lowest found by ωB97M-V, though it may start from a minimum beside that path, and every method's highest free energy is on that same path, which needn't be the lowest by the other methods. These calculations missed their check against measurements. ωB97M-V's barriers are 13 kJ/mol (17%) off on average for molecules in water, and order 49 of 53 clearly different pairs rightly, but its differences are about as far off as the measured ones are large. Against films' etch rates it's 27 kJ/mol (30%) off for Si, Ge and their compounds, and 44 (54%) too low for metals' oxides. It orders only 24 of 35 clear pairs of films rightly, and wrongly makes nitride faster than silica in dilute HF, and Ge slower than Si in H₂O₂."], "members": [{"member": "SiH₃–SiH₃", "note": "Associative.", "ωB97M-V": 72.4, "PBE0-D3(BJ)": 76.4, "r²SCAN-D4": 71.9, "LC-ωPBE-D3(BJ)": 90.6, "CCSD(T)": 82.4, "ωB97M-V in C-PCM": 61.2}, {"member": "Si(OH)₃–SiH₃", "note": "Associative.", "ωB97M-V": 41.8, "PBE0-D3(BJ)": 54.2, "r²SCAN-D4": 53.7, "LC-ωPBE-D3(BJ)": 62.5, "CCSD(T)": 49.5, "ωB97M-V in C-PCM": 35.9}], "agreement": {"margin": 4.0, "all methods": {"on_each_member's_sign": {"agree": 2, "disagree": 0}, "on_each_pair's_order": {"agree": 1, "disagree": 0}}, "PBE0-D3(BJ) against ωB97M-V": {"on_each_member's_sign": {"agree": 2, "disagree": 0}, "on_each_pair's_order": {"agree": 1, "disagree": 0}, "mean_difference": 8.2, "mean_absolute_difference_as_percent_of_the_mean_size": 14.4, "mean_absolute_difference_in_changes_between_members_as_percent_of_their_mean_size": 27.5}, "r²SCAN-D4 against ωB97M-V": {"on_each_member's_sign": {"agree": 2, "disagree": 0}, "on_each_pair's_order": {"agree": 1, "disagree": 0}, "mean_difference": 5.7, "mean_absolute_difference_as_percent_of_the_mean_size": 10.9, "mean_absolute_difference_in_changes_between_members_as_percent_of_their_mean_size": 40.5}, "LC-ωPBE-D3(BJ) against ωB97M-V": {"on_each_member's_sign": {"agree": 2, "disagree": 0}, "on_each_pair's_order": {"agree": 1, "disagree": 0}, "mean_difference": 19.4, "mean_absolute_difference_as_percent_of_the_mean_size": 34.1, "mean_absolute_difference_in_changes_between_members_as_percent_of_their_mean_size": 8.2}, "CCSD(T) against ωB97M-V": {"on_each_member's_sign": {"agree": 2, "disagree": 0}, "on_each_pair's_order": {"agree": 1, "disagree": 0}, "mean_difference": 8.85, "mean_absolute_difference_as_percent_of_the_mean_size": 15.5, "mean_absolute_difference_in_changes_between_members_as_percent_of_their_mean_size": 7.5}, "ωB97M-V in C-PCM against ωB97M-V": {"on_each_member's_sign": {"agree": 2, "disagree": 0}, "on_each_pair's_order": {"agree": 1, "disagree": 0}, "mean_difference": -8.55, "mean_absolute_difference_as_percent_of_the_mean_size": 15.0, "mean_absolute_difference_in_changes_between_members_as_percent_of_their_mean_size": 17.3}}}, {"quantity": "the path's highest free energy above the separate reactants at 25 °C, in kJ/mol", "methods_and_checks": ["Each cluster is a free molecule, whose name gives the bond that breaks after a dash, or as atoms 1 and 2 of its SMILES, and one step's rate isn't a film's etch rate. The functionals' values are def2-TZVPD single points by PySCF 2.15.1, in SMD water unless another continuum is named, on B3LYP-D4's structures, which a learned potential proposed, and with B3LYP-D4's vibrations. Any CCSD(T) is Psi4 1.11's DLPNO, with MP2's correction to the basis limit and ωB97M-V's solvation. The separate reactants are the cluster alone, and the etchant with its waters, each at 1 mol/L but for water, which is pure. Every method's barrier is along the path whose top is the lowest found by ωB97M-V, though it may start from a minimum beside that path, and every method's highest free energy is on that same path, which needn't be the lowest by the other methods. These calculations missed their check against measurements. ωB97M-V's barriers are 13 kJ/mol (17%) off on average for molecules in water, and order 49 of 53 clearly different pairs rightly, but its differences are about as far off as the measured ones are large. Against films' etch rates it's 27 kJ/mol (30%) off for Si, Ge and their compounds, and 44 (54%) too low for metals' oxides. It orders only 24 of 35 clear pairs of films rightly, and wrongly makes nitride faster than silica in dilute HF, and Ge slower than Si in H₂O₂."], "members": [{"member": "SiH₃–SiH₃", "ωB97M-V": 72.4, "PBE0-D3(BJ)": 76.4, "r²SCAN-D4": 71.9, "LC-ωPBE-D3(BJ)": 90.6, "CCSD(T)": 82.4, "ωB97M-V in C-PCM": 61.2}, {"member": "Si(OH)₃–SiH₃", "ωB97M-V": 38.6, "PBE0-D3(BJ)": 45.9, "r²SCAN-D4": 42.4, "LC-ωPBE-D3(BJ)": 62.3, "CCSD(T)": 47.3, "ωB97M-V in C-PCM": 26.8}], "agreement": {"margin": 4.0, "all methods": {"on_each_member's_sign": {"agree": 2, "disagree": 0}, "on_each_pair's_order": {"agree": 1, "disagree": 0}}, "PBE0-D3(BJ) against ωB97M-V": {"on_each_member's_sign": {"agree": 2, "disagree": 0}, "on_each_pair's_order": {"agree": 1, "disagree": 0}, "mean_difference": 5.65, "mean_absolute_difference_as_percent_of_the_mean_size": 10.2, "mean_absolute_difference_in_changes_between_members_as_percent_of_their_mean_size": 9.8}, "r²SCAN-D4 against ωB97M-V": {"on_each_member's_sign": {"agree": 2, "disagree": 0}, "on_each_pair's_order": {"agree": 1, "disagree": 0}, "mean_difference": 1.65, "mean_absolute_difference_as_percent_of_the_mean_size": 3.9, "mean_absolute_difference_in_changes_between_members_as_percent_of_their_mean_size": 12.7}, "LC-ωPBE-D3(BJ) against ωB97M-V": {"on_each_member's_sign": {"agree": 2, "disagree": 0}, "on_each_pair's_order": {"agree": 1, "disagree": 0}, "mean_difference": 20.9, "mean_absolute_difference_as_percent_of_the_mean_size": 37.7, "mean_absolute_difference_in_changes_between_members_as_percent_of_their_mean_size": 16.3}, "CCSD(T) against ωB97M-V": {"on_each_member's_sign": {"agree": 2, "disagree": 0}, "on_each_pair's_order": {"agree": 1, "disagree": 0}, "mean_difference": 9.35, "mean_absolute_difference_as_percent_of_the_mean_size": 16.8, "mean_absolute_difference_in_changes_between_members_as_percent_of_their_mean_size": 3.8}, "ωB97M-V in C-PCM against ωB97M-V": {"on_each_member's_sign": {"agree": 2, "disagree": 0}, "on_each_pair's_order": {"agree": 1, "disagree": 0}, "mean_difference": -11.5, "mean_absolute_difference_as_percent_of_the_mean_size": 20.7, "mean_absolute_difference_in_changes_between_members_as_percent_of_their_mean_size": 1.8}}}]}